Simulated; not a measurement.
{"formula": "GdSeBr", "space_group": "Pmmn", "property": "altermagnetism and spin splitting", "method": {"name": "r²SCAN+rVV10", "program": "dft", "known_error": "Its classing of a given order agreed with a second analysis for all 137 antiferromagnets in our tests, so it is as sure as the calculated order and structure."}, "notes": ["These values belong to the calculated collinear order, which may well not be the real one, and another order would have others.", "The remaining notes are on the crystal's structure and ground state.", "The gap in r²SCAN+rVV10 is typically 20 to 30% too narrow, by our tests.", "r²SCAN+rVV10 can choose the wrong magnetic order, or give one to a crystal that really has none."], "caution": "The crystal's structure or ground state is in some doubt; see the notes after the results.", "values": {"is_altermagnet": false, "largest_spin_moment_within_a_sphere_μB": 6.98}, "structure": {"origin_choice": 2, "cell": {"a": 4.178, "b": 5.667, "c": 7.94}, "sites": [["Gd", "2a", 0.25, 0.25, 0.1496], ["Se", "2b", 0.25, 0.75, 0.1023], ["Br", "2b", 0.25, 0.75, 0.6082]], "relaxed_in": "r²SCAN+rVV10", "starting_structure": "a guess, made by putting other elements into another crystal's structure, and relaxing or resizing it with learned potentials"}, "ground_state": {"method": "r²SCAN+rVV10", "program": "dft", "energy_above_hull_meV_per_atom": 19, "magnetic_order": "antiferromagnetic"}, "notes_on_the_results": {"notes": ["In the calculated order, spins are opposed in all of the Gd–Gd pairs at 4.18 Å and in half at 4.25 Å. The real crystal's pattern can be another.", "It isn't an altermagnet, since a translation takes one spin's atoms to the other's, which makes the two spins' bands the same at every k-point. None of the orders that were searched is one.", "The remaining notes are on the crystal's structure and ground state.", "The crystal's relaxation moved far from the starting structure.", "Another structure of this formula, one built by analogy with a form of GdSBr, in space group P2_1/c, lies 5 meV per atom below the crystal."]}}